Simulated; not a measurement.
{"what": "One Ar atom of 15 eV hits a rearranged form of amorphous Si₃N₄ with NH₂ and NH, along the normal, as an ion from a plasma would", "aimed_at": "a point 0.1 Å from the middle of the widest gap between the top atoms", "series": "Other records change one of the energy, the projectile, the angle, the aim and the surface.", "method": "Born–Oppenheimer dynamics on r²SCAN forces from plane-wave PAW DFT in VASP, at a cutoff of 400 eV, with the PAW files Si_GW, N_GW_new, H_GW and Ar_GW, the Γ point, Gaussian smearing of 0.08 eV and no dipole correction. Our script moved the atoms by velocity Verlet, with a varying time step. The slab was relaxed in r²SCAN, to forces of 0.04 eV/Å, and starts at rest, with no thermal or zero-point motion. The Ar arrives as a neutral atom with 15 eV far from the surface, and stands for an ion that has been neutralised on its way in. The atoms at the slab's back are on weak springs, with friction and a mass of at least 16 daltons, so that they take up the shock as a deep solid would. Atoms over 6.1 Å to the side of the first contact have a weaker friction, which takes up what would have spread sideways, unless the projectile has touched them or they're off their sites. Spin-polarised states are tried as atoms come loose. They're also tried every 70 steps while a bond is broken. If a trial's state is lower, and the atom or group that gains the moment is loose, that gets the difference back as motion, having been pulled back by too high a state. Otherwise the difference is lost. Whatever comes clear of the slab is taken out of the cell, and its energy is corrected for the rest of its way by calculating it and the slab apart. The run ends 60 fs after the last atom had 1 eV or was on its way out, or at a limit of time or steps. It goes on for up to 510 fs after the hardest collision while a halogen, or a projectile heavier than He, is driven in and most of the energy is potential, since it may then rebound. If a bond has changed, an atom other than H is over 2 Å from its place, or the slab has gained or lost an atom, it's then relaxed with its back held, which is a sudden quench.", "surface": "The slab was cut from a glass that learned NEP potentials quenched from the melt, and that r²SCAN+rVV10 relaxed to zero stress. Its lower part is held, and the cut bonds there are capped with H. The learned PET-MAD-S 1.6 annealed both the glass and the slab's top, and r²SCAN+rVV10 then chose among several forms. This is one patch of 1.2 nm² of one glass, whose sites differ from each other and from other patches'. Its top has tetrahedra that share an edge, which may be unusually reactive. All that, and any count in its name, describes the surface as it was first made. A further search with nothing added, on learned potentials and then in DFT, found a rearranged form, which is the start here. Its energy against the first, in eV a cell, is -0.89 in r²SCAN+rVV10, -1.07 in RPBE and -0.80 in rev-vdW-DF2. Back bonds broken: 3 Si–N. New ones: 2 Si–N. It has 2 more NH and 1 fewer NH₂. Pairs of tetrahedra that share an edge, which may be unusually reactive: 6, against 5 at first. A real surface needn't have this form. For this impact it was repeated sideways, to 2 times the area. The cell is Si₆₂N₉₂H₅₆, over 233 Å², and 10.2 Å thick. Here only 54 atoms count as its back, and the rest are free.", "known_errors": "This is one trajectory, and no yield or mean. The first collision changes smoothly with the aim and the energy, but what leaves and what damage stays can change wholly with a shift of a few tenths of an Å, as a real surface's vibrations would bring. The surface is undamaged, where one under a plasma is soon disordered. The electrons stay in their ground state, so an ion's neutralisation energy and any heating of the electrons are left out. Along the part of its path that lies no more than 1 Å outside the slab, Lindhard and Scharff's formula puts the projectile's loss to them at 1.8 eV (12% of its energy), which is only a rough guide for so slow an atom, and ignores the slab's gap, which should lessen it. The usual cells' sizes and frictions were tested with the learned potential NEP89 and a ZBL repulsion, on 780 impacts of Ar at 25 to 75 eV on 13 surfaces, against cells of about 800 to 1,500 atoms, which for the amorphous ones were wider but no deeper. The projectile's fate was the same in 97%, and the energy that it kept differed by a mean 0.4% of the impact's. Where either cell lost an atom off its top, both lost as many in about 70%. The counts of broken bonds differed by 28% of their mean. This sort of impact hasn't been checked against measurements.", "doubts": ["Some of these results are doubtful; see the notes after them."], "depths": "Depths count down from the host's top, which is the highest atom of its own elements in the slab at rest, outside any loose molecule, and are negative above that. Bonds are judged by distance.", "first_atoms_near_the_line_of_flight_in_r²SCAN": [{"atom": "H", "depth_Å": 2.11, "off_the_line_by_Å": 1.87, "bonded_to": "1 N", "its_shortest_bond_Å": 1.02, "Bader_charge_e": 0.48}, {"atom": "N", "depth_Å": 3.13, "off_the_line_by_Å": 0.54, "bonded_to": "2 Si and 1 H", "its_shortest_bond_Å": 1.03, "Bader_charge_e": -2.04}, {"atom": "Si", "depth_Å": 3.14, "off_the_line_by_Å": 1.71, "bonded_to": "4 N", "its_shortest_bond_Å": 1.68, "Bader_charge_e": 3.08}, {"atom": "H", "depth_Å": 3.8, "off_the_line_by_Å": 0.4, "bonded_to": "1 N", "its_shortest_bond_Å": 1.03, "Bader_charge_e": 0.49}], "outcome_in_r²SCAN": "The Ar is reflected, and keeps 2.92 eV (19.5% of its energy). Nothing else leaves within 406 fs. No bond is left broken or new.", "the_trajectory_in_r²SCAN": {"fs": 406, "steps": 308, "the_projectile's_greatest_depth_Å": 2.7, "its_closest_approaches_Å": {"H": 2.0, "N": 1.88, "Si": 2.19}, "what_came_clear": [{"what": "Ar", "through": "the top", "clear_after_fs": 346, "kinetic_energy_far_away_eV": 2.92, "degrees_from_the_normal": 45, "turned_by_degrees": 135, "cost_of_the_rest_of_its_way_when_taken_out_eV": 0.01}], "greatest_kinetic_energy_of_one_of_the_slab's_atoms_eV": {"Si": {"in_the_trajectory": 0.85, "from_a_head-on_collision_of_two_free_atoms": 14.54}, "N": {"in_the_trajectory": 4.6, "from_a_head-on_collision_of_two_free_atoms": 11.53}, "H": {"in_the_trajectory": 0.4, "from_a_head-on_collision_of_two_free_atoms": 1.44}}, "where_the_energy_is_at_the_end_eV": {"the_motion_of_all_that_left": 2.92, "the_motion_of_all_that_stayed": 2.15, "potential_energy": 2.36, "taken_up_by_friction": 8.2, "lost_by_the_total's_error": -0.63}, "some_steps": {"columns": ["fs", "the projectile's depth, Å", "its kinetic energy, eV", "its nearest atom, Å", "the slab's kinetic energy, eV", "the potential energy, eV"], "rows": [[1.3, -0.62, 15.04, "H 3.31", 0.0, -0.04], [8.8, 0.02, 15.01, "H 2.80", 0.0, 0.01], [16.3, 0.65, 14.43, "H 2.37", 0.01, 0.58], [25.3, 1.36, 10.26, "N 1.97", 0.63, 4.14], [29.8, 1.65, 6.56, "N 1.88", 2.36, 6.13], [38.8, 2.02, 2.3, "N 2.17", 5.92, 6.82], [63.9, 2.48, 1.05, "H 2.40", 3.57, 10.36], [91.5, 2.69, 1.0, "H 2.44", 4.33, 9.06], [172.5, 1.57, 2.71, "H 2.30", 3.96, 5.43], [222.0, 0.42, 2.86, "H 3.01", 3.52, 4.28], [272.6, -0.82, 2.82, "H 2.70", 3.16, 3.46], [337.5, -2.53, 2.93, "H 3.28", 2.71, 2.7], [378.2, null, null, null, 2.38, 2.49]]}}, "the_hardest_collision": {"about": "The step with the greatest force on the projectile, before anything had left. Its potential energy counts from the slab at rest and the projectile far away, and is a single point in each method on r²SCAN's structures.", "fs": 29.8, "depth_Å": 1.65, "nearest_atom": "N", "distance_Å": 1.88, "r²SCAN_force_eV_per_Å": 14.8, "the_projectile's_kinetic_energy_eV": 6.56, "potential_energy_eV": {"r²SCAN": 6.13, "r²SCAN+rVV10": 5.94, "PBEsol": 5.7, "RPBE": 6.66}, "the_methods'_spread": "0.96 eV, which is 6% of the impact's energy"}, "tests": [{"test": "The whole impact again in PBEsol, on the slab relaxed in that at the same lattice", "outcome": "The Ar is reflected, and keeps 2.21 eV (14.7% of its energy). Nothing else leaves within 456 fs. No bond is left broken or new.", "the_projectile's_greatest_depth_Å": 2.84, "the_fastest_recoil_eV": 4.87}, {"test": "The whole impact again in RPBE, on the slab relaxed in that at the same lattice", "outcome": "The Ar is reflected, and keeps 2.50 eV (16.7% of its energy). Nothing else leaves within 353 fs. Once relaxed, the slab's remaining atoms are within 0.4 Å of their places, and no bond between them is broken or new.", "the_projectile's_greatest_depth_Å": 2.68, "the_fastest_recoil_eV": 4.62}], "starting_structure": {"about": "36 atoms at and beneath the first contact, relaxed in r²SCAN. All places are in Cartesian Å, with x and y from the aim, and z from the host's top. The line of flight crosses x = y = 0 at z = -1.51.", "cell": [[-10.136, 10.854, 0.0], [-11.321, -10.854, 0.0], [0.0, 0.0, 24.2]], "r²SCAN_gap_on_these_k-points_eV": 4.22, "atoms": ["H 3.44 -2.28 0.73", "H -3.59 0.36 0.19", "H 4.00 -0.88 0.02", "N 3.29 -1.60 0.00", "H -4.24 1.83 -0.24", "N -4.16 0.85 -0.50", "H 0.77 -3.60 -1.05", "H 3.23 1.66 -1.36", "N 1.71 -3.55 -1.40", "Si 2.77 -2.14 -1.51", "N 3.82 2.35 -1.81", "N -2.67 -0.91 -2.03", "H 1.87 -0.01 -2.11", "Si -3.69 0.53 -2.12", "N 2.45 -0.75 -2.50", "Si -3.37 -2.42 -2.51", "H 0.56 -2.17 -2.60", "N 3.63 -3.06 -2.66", "N -0.40 -2.44 -2.77", "N -2.75 1.85 -2.81", "H 0.31 3.07 -3.08", "N -0.41 0.34 -3.13", "Si -1.35 -1.05 -3.14", "N -2.47 -3.74 -3.31", "Si -1.35 1.60 -3.79", "H 0.35 0.18 -3.80", "Si -0.82 -3.76 -3.83", "N -0.28 2.88 -3.88", "Si 2.82 -0.45 -4.17", "N 3.18 1.28 -4.32", "N -2.24 -1.17 -4.62", "N 1.48 -0.97 -5.14", "Si 1.15 -2.67 -5.36", "N -0.51 -3.02 -5.42", "N -1.92 1.42 -5.43", "Si -2.73 -0.05 -5.82"]}, "notes_on_the_results": {"doubts": ["The total energy rose by up to 0.63 eV (4% of the impact's energy)."]}, "run_times": ["r²SCAN relaxation in VASP (210 atoms): 3,428 s on 32 vCPUs (Intel Xeon).", "single points of a free atom or molecule in VASP, in several spin states (r²SCAN) (1 atoms): 32 s on 16 vCPUs (AMD EPYC).", "a leg of a r²SCAN trajectory in VASP, 4 runs (211 atoms): 3,596 to 7,383 s each on 32 vCPUs (AMD EPYC).", "single points in VASP (r²SCAN, r²SCAN+rVV10, PBEsol, RPBE), 2 runs (210 to 211 atoms): 425 to 686 s each on 32 vCPUs (AMD EPYC, Intel Xeon).", "single points of a free atom or molecule in VASP, in several spin states (r²SCAN, r²SCAN+rVV10, PBEsol, RPBE) (1 atoms): 54 s on 16 vCPUs (AMD EPYC).", "r²SCAN single point in VASP, with Bader's charges by critic2 (210 atoms): 296 s on 32 vCPUs (AMD EPYC).", "PBEsol relaxation in VASP (210 atoms): 1,469 s on 32 vCPUs (AMD EPYC).", "single points of a free atom or molecule in VASP, in several spin states (PBEsol) (1 atoms): 13 s on 16 vCPUs (AMD EPYC).", "a leg of a PBEsol trajectory in VASP, 3 runs (211 atoms): 3,335 to 7,256 s each on 32 vCPUs (AMD EPYC).", "RPBE relaxation in VASP (210 atoms): 2,313 s on 32 vCPUs (Intel Xeon).", "single points of a free atom or molecule in VASP, in several spin states (RPBE) (1 atoms): 24 s on 16 vCPUs (AMD EPYC).", "a leg of a RPBE trajectory in VASP, 2 runs (211 atoms): 6,529 to 7,258 s each on 32 vCPUs (AMD EPYC).", "RPBE relaxation in VASP, after an impact (210 atoms): 1,555 s on 32 vCPUs (AMD EPYC)."]}